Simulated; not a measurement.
{"material": "Fd-3m MgSc₂S₄(110) on Fm-3m PbSe(110)", "family": "junctions of semiconductors and insulators", "design": {"substrate": "PbSe", "film": "MgSc2S4", "fit": 1}, "method": "One abrupt interface between two stoichiometric slabs in vacuum, at 0 K, with the film strained to the substrate. Indices are on the axes of each space group's standard setting. Each crystal was relaxed beforehand in r²SCAN+rVV10 in VASP. The learned potential PET-MAD ranked its faces and endings, and with D3 chose the arrangement, and but for magnetic metals and some other magnets set the film's thinning and inner displacements and each slab's far face, which DFT holds as they are. r²SCAN+rVV10 in our DFT code (PAW, 480 eV, dipole correction) relaxed up to 6 Å on each side of the interface, and the same atoms of each slab alone, for up to three pairs of endings. The values are those of the pair with the highest work of separation less the cost of its two cuts, which is the potential's less what the bare slabs gain in DFT. Band edges are those of the unstrained bulk crystals in HSE06, plus any spin–orbit shift, lined up by the atoms' potentials in each slab's middle, and followed to the interface along any field there. The spin–orbit shifts of PbSe are HSE06's own, on that build. They're how far the whole zone's edges move, against the mean potential, when the coupling is turned on.", "check_against_measurements": {"summary": "The valence offsets were compared with published measurements on 103 pairs, whatever face was measured, and the conduction offsets on 40, many of them derived from measured gaps. They were 0.91 and 0.93 eV off (root mean square). Half of the valence offsets were within 0.38 eV, but 19 missed by over 1 eV, and the worst by 3.9 eV. Sorted afterwards, those with a face that is said to be made neutral by a partly filled plane, or with a warning of a field, did no better than predicting no change, and those with a gap of over 6 eV were about 1.2 eV off. The work and the dipole are unchecked. About a fifth of the library was added after this comparison: most of its magnets, ordered alloys and semimetals, every crystal of over 24 atoms, and those with Pr, Nd or a noble gas.", "properties": {"valence offset": {"bar": "missed, with a mean error in a change of 0.92 eV, against a bar of 0.35 and 1.76 for predicting no change", "least_change_taken_as_resolved": "0.95 eV"}, "conduction offset": {"bar": "missed, with a mean error in a change of 0.70 eV, against a bar of 0.35 and 1.42 for predicting no change", "least_change_taken_as_resolved": "0.95 eV"}}}, "known_limit": "Our DFT code often warns that a k-mesh, which is shifted off Γ, lacks the crystal's symmetry. For 107 bulk crystals with that warning, the HSE06 gaps were within 0.1 eV of VASP's. Its effect on the slabs is untested.", "warnings": ["Nothing tests how far the two crystals would react in time, or whether this interface could be grown. Other faces, endings or oxygen contents can give very different values."], "caution": "Some of these results are doubtful; see the notes after them.", "substrate": {"formula": "PbSe", "space_group": "Fm-3m", "lattice_lengths_A": [6.145, 6.145, 6.145], "face": "(110)", "cells_in_the_ending": 1, "outer_planes_before_relaxing": "PbSe, PbSe at 2.2 Å", "on_the_relaxed_bare_face": "each element's outermost atom lies at a depth of 0.0 Å for Se and 0.1 Å for Pb", "hse06_gap_eV": 0.15, "r2scan_rvv10_gap_without_spin_orbit_coupling_eV": 0.57, "spin_orbit_coupling_included": true, "bare_ionisation_energy_eV": 4.65, "bare_electron_affinity_eV": 4.5}, "film": {"formula": "MgSc2S4", "space_group": "Fd-3m", "lattice_lengths_A": [10.634, 10.634, 10.634], "face": "(110)", "cells_in_the_ending": 1, "outer_planes_before_relaxing": "ScS₂, Mg₂Sc₂S₄ at 2.0 Å (the cut goes through a plane of Sc₂S₄, and leaves it partly filled, with ScS₂)", "on_the_relaxed_bare_face": "each element's outermost atom lies at a depth of 0.0 Å for S, 0.5 Å for Sc and 1.8 Å for Mg", "note": "The lattice lengths are the unstrained crystal's, and the bare levels the strained film's.", "hse06_gap_eV": 2.61, "r2scan_rvv10_gap_without_spin_orbit_coupling_eV": 1.96, "spin_orbit_coupling_included": false, "bare_ionisation_energy_eV": 6.81, "bare_electron_affinity_eV": 4.21}, "fit": "1 cell of MgSc₂S₄(110) on 3 of PbSe(110), with [1-10] along [1-1-2], in 80.1 Å² and 136 atoms; the film is strained by +0.1% and +0.1% in the plane and −0.1% along its normal", "values": {"valence_offset_eV": -1.83, "conduction_offset_eV": 0.63, "work_of_separation_J_per_m2": 0.69, "shortest_distance_across_A": 2.63, "interface_dipole_eV": 0.34, "alignment": "straddling (type I), with the lower conduction edge in PbSe and the higher valence edge in PbSe"}, "standard_errors": {}, "definitions": {"valence_offset_eV": "The film's valence edge less the substrate's.", "conduction_offset_eV": "The film's conduction edge less the substrate's.", "work_of_separation_J_per_m2": "The energy to part the interface into two relaxed slabs, with the film still strained.", "shortest_distance_across_A": "The shortest distance between an atom of the substrate and one of the film.", "interface_dipole_eV": "How far joining raises the film's levels against the substrate's, from where a common vacuum level puts them."}, "search": ["the learned potential PET-MAD, with D3's dispersion, relaxed 32 placings, and has a work of separation of 0.73 J/m² for this one", "PbSe ends, before relaxing and in one cell of its face, in PbSe, PbSe at 2.2 Å", "MgSc₂S₄ ends, before relaxing and in one cell of its face, in ScS₂, Mg₂Sc₂S₄ at 2.0 Å (the cut goes through a plane of Sc₂S₄, and leaves it partly filled, with ScS₂)"], "other_endings": [], "bonding": "shortest distance across 2.63 Å (Sc–Se, the film's atom first); contacts within 1.17 times their covalent radii and 0.7 Å of both atoms' shortest: Sc–Se 3.7 per nm² at 2.63–2.75 Å, S–Pb 2.5 per nm² at 2.83–2.87 Å, Sc–Pb 1.2 per nm² at 3.33 Å", "structure": {"cell_A": [[4.345, 6.145, 0.0], [-8.69, 6.145, 0.0], [0.0, 0.0, 56.0]], "symbols": "Pb Se Pb Se Pb Se Pb Se Pb Se Pb Se Pb Se Pb Se Pb Se Pb Se Pb Se Pb Se Pb Se Pb Se Pb Se Pb Se Pb Se Pb Se Pb Se Pb Se Pb Se Pb Se Pb Se Pb Se Pb Se Pb Se Pb Se Pb Se Pb Se Pb Se Pb Se Pb Se Pb Se S Sc S Mg Mg Sc Sc S S S S S S Sc Sc S S Mg Mg Sc Sc S S S S S S Sc Sc S S Mg Mg Sc Sc S S S S S S Sc Sc S S Mg Mg Sc Sc S S S S S S Sc Sc S S Mg Mg Sc Sc S S S S S Sc S", "substrate_atoms": 66, "positions_from_the_learned_potential_A": [[-4.34, 6.34, 7.01], [-4.35, 9.13, 6.97], [-2.18, 9.23, 8.91], [-2.17, 6.14, 8.94], [-4.34, 6.17, 11.32], [-4.34, 9.18, 11.32], [-2.17, 9.22, 13.4], [-2.17, 6.14, 13.4], [-4.35, 6.14, 15.57], [-4.35, 9.22, 15.57], [-2.17, 9.22, 17.75], [-2.17, 6.14, 17.75], [-4.35, 6.14, 19.92], [-4.35, 9.22, 19.92], [-2.17, 9.22, 22.09], [-2.17, 6.14, 22.09], [-4.36, 6.1, 24.29], [-4.25, 9.23, 24.25], [-3.19, 9.65, 27.26], [-2.32, 6.09, 26.39], [-4.39, 5.81, 28.46], [-5.2, 8.07, 29.83], [0.0, 0.2, 7.01], [-0.0, 2.99, 6.97], [2.17, 3.08, 8.91], [-6.52, 6.14, 8.94], [0.0, 0.03, 11.32], [0.0, 3.04, 11.32], [2.17, 3.07, 13.4], [-6.52, 6.14, 13.4], [0.0, 0.0, 15.57], [0.0, 3.07, 15.57], [2.17, 3.07, 17.75], [-6.52, 6.14, 17.75], [0.0, 0.0, 19.92], [0.0, 3.07, 19.92], [2.17, 3.07, 22.09], [-6.52, 6.14, 22.09], [-4.36, 12.2, 24.21], [0.09, 3.08, 24.3], [1.97, 3.02, 26.55], [-6.52, 6.08, 26.51], [-0.43, 0.64, 29.22], [-0.11, 3.2, 28.38], [0.0, 6.34, 7.01], [-0.0, 9.13, 6.97], [-2.18, 3.08, 8.91], [2.17, 6.14, 8.94], [0.0, 6.17, 11.32], [0.0, 9.18, 11.32], [-2.17, 3.07, 13.4], [2.17, 6.14, 13.4], [0.0, 6.14, 15.57], [-4.35, 3.07, 15.57], [-2.17, 3.07, 17.75], [2.17, 6.14, 17.75], [0.0, 6.14, 19.92], [-4.35, 3.07, 19.92], [-2.17, 3.07, 22.09], [2.17, 6.14, 22.09], [-0.05, 6.24, 24.33], [-4.32, 3.07, 24.06], [-2.2, 3.11, 26.31], [2.16, 6.06, 26.59], [0.02, 6.14, 28.54], [-0.56, 8.88, 27.72], [1.16, 8.06, 49.03], [-0.69, 9.36, 48.52], [-2.77, 10.84, 48.7], [2.44, 7.15, 47.21], [-1.98, 5.67, 46.65], [-4.07, 9.67, 46.86], [-6.45, 6.3, 46.86], [-4.2, 4.88, 46.9], [0.43, 1.76, 46.96], [-1.98, 8.02, 46.91], [2.51, 4.7, 46.96], [-2.83, 10.88, 45.09], [-5.16, 7.92, 45.31], [1.42, 3.27, 45.2], [-0.72, 9.38, 45.02], [1.34, 7.93, 44.99], [-0.68, 4.75, 44.95], [-4.04, 7.12, 43.2], [-4.04, 11.74, 43.2], [-1.87, 3.29, 43.2], [0.31, 6.36, 43.2], [2.35, 4.78, 43.2], [-1.74, 7.93, 43.2], [0.29, 1.9, 43.2], [-4.03, 4.67, 43.2], [-0.71, 4.77, 41.43], [1.32, 7.95, 41.43], [-0.79, 9.43, 41.32], [1.39, 3.29, 41.33], [-5.2, 7.95, 41.22], [-2.88, 10.92, 41.22], [2.48, 7.12, 39.45], [-1.87, 5.59, 39.45], [-4.04, 9.43, 39.45], [-6.21, 6.36, 39.45], [-4.17, 4.78, 39.45], [0.43, 1.79, 39.44], [-1.88, 8.04, 39.44], [2.48, 4.67, 39.44], [-2.88, 10.92, 37.67], [-5.2, 7.95, 37.67], [1.39, 3.28, 37.56], [-0.78, 9.43, 37.57], [1.32, 7.95, 37.46], [-0.71, 4.77, 37.46], [-4.13, 7.18, 35.77], [-4.01, 11.71, 35.64], [-1.79, 3.24, 35.71], [0.37, 6.3, 35.71], [2.38, 4.72, 35.64], [-1.77, 7.85, 35.59], [0.37, 1.87, 35.65], [-3.97, 4.73, 35.61], [-0.65, 4.73, 33.92], [1.31, 7.96, 34.02], [-0.78, 9.44, 33.81], [1.46, 3.24, 33.66], [-5.01, 7.84, 33.58], [-2.83, 10.9, 33.64], [2.58, 6.92, 32.3], [-2.54, 6.12, 33.35], [-3.98, 9.45, 31.81], [-6.17, 6.35, 31.83], [-4.03, 4.79, 31.95], [0.47, 1.62, 31.92], [-1.8, 7.94, 31.92], [2.57, 4.58, 31.87], [-2.59, 10.77, 30.06], [-0.48, 9.26, 30.33], [1.53, 7.77, 30.26]], "relaxed_positions_A": [[-4.34, 6.34, 7.01], [-4.35, 9.13, 6.97], [-2.18, 9.23, 8.91], [-2.17, 6.14, 8.94], [-4.34, 6.17, 11.32], [-4.34, 9.18, 11.32], [-2.17, 9.22, 13.4], [-2.17, 6.14, 13.4], [-4.35, 6.14, 15.57], [-4.35, 9.22, 15.57], [-2.17, 9.22, 17.75], [-2.17, 6.14, 17.75], [-4.35, 6.14, 19.92], [-4.35, 9.22, 19.92], [-2.17, 9.22, 22.09], [-2.17, 6.14, 22.09], [-4.38, 6.1, 24.25], [-4.26, 9.22, 24.28], [-3.21, 9.58, 27.16], [-2.31, 6.1, 26.36], [-4.38, 5.8, 28.4], [-5.17, 8.04, 29.87], [0.0, 0.2, 7.01], [-0.0, 2.99, 6.97], [2.17, 3.08, 8.91], [-6.52, 6.14, 8.94], [0.0, 0.03, 11.32], [0.0, 3.04, 11.32], [2.17, 3.07, 13.4], [-6.52, 6.14, 13.4], [0.0, 0.0, 15.57], [0.0, 3.07, 15.57], [2.17, 3.07, 17.75], [-6.52, 6.14, 17.75], [0.0, 0.0, 19.92], [0.0, 3.07, 19.92], [2.17, 3.07, 22.09], [-6.52, 6.14, 22.09], [-4.35, 12.22, 24.18], [0.09, 3.05, 24.3], [1.98, 3.0, 26.53], [-6.55, 6.07, 26.52], [-0.48, 0.56, 29.06], [-0.08, 3.18, 28.39], [0.0, 6.34, 7.01], [-0.0, 9.13, 6.97], [-2.18, 3.08, 8.91], [2.17, 6.14, 8.94], [0.0, 6.17, 11.32], [0.0, 9.18, 11.32], [-2.17, 3.07, 13.4], [2.17, 6.14, 13.4], [0.0, 6.14, 15.57], [-4.35, 3.07, 15.57], [-2.17, 3.07, 17.75], [2.17, 6.14, 17.75], [0.0, 6.14, 19.92], [-4.35, 3.07, 19.92], [-2.17, 3.07, 22.09], [2.17, 6.14, 22.09], [-0.06, 6.27, 24.26], [-4.31, 3.07, 24.09], [-2.19, 3.1, 26.3], [2.15, 6.06, 26.58], [-0.02, 6.13, 28.5], [-0.57, 8.89, 27.71], [1.16, 8.07, 49.06], [-0.69, 9.37, 48.55], [-2.77, 10.84, 48.73], [2.44, 7.16, 47.24], [-1.98, 5.67, 46.68], [-4.07, 9.67, 46.89], [-6.45, 6.31, 46.89], [-4.2, 4.89, 46.93], [0.42, 1.76, 46.99], [-1.98, 8.02, 46.94], [2.51, 4.71, 46.99], [-2.83, 10.88, 45.12], [-5.17, 7.92, 45.34], [1.42, 3.27, 45.23], [-0.72, 9.38, 45.05], [1.34, 7.94, 45.02], [-0.68, 4.75, 44.98], [-4.04, 7.12, 43.23], [-4.04, 11.74, 43.24], [-1.87, 3.29, 43.23], [0.31, 6.36, 43.23], [2.35, 4.79, 43.23], [-1.74, 7.94, 43.23], [0.29, 1.9, 43.23], [-4.04, 4.68, 43.23], [-0.71, 4.77, 41.46], [1.32, 7.95, 41.46], [-0.79, 9.43, 41.35], [1.39, 3.29, 41.36], [-5.2, 7.95, 41.25], [-2.88, 10.92, 41.25], [2.48, 7.12, 39.48], [-1.87, 5.6, 39.48], [-4.05, 9.44, 39.48], [-6.21, 6.36, 39.48], [-4.17, 4.79, 39.48], [0.43, 1.79, 39.48], [-1.88, 8.04, 39.48], [2.48, 4.68, 39.48], [-2.88, 10.92, 37.7], [-5.2, 7.95, 37.7], [1.39, 3.29, 37.59], [-0.79, 9.43, 37.6], [1.32, 7.95, 37.49], [-0.71, 4.78, 37.49], [-4.12, 7.19, 35.77], [-4.02, 11.72, 35.64], [-1.78, 3.24, 35.72], [0.38, 6.3, 35.72], [2.38, 4.72, 35.69], [-1.76, 7.87, 35.65], [0.37, 1.88, 35.7], [-3.97, 4.73, 35.67], [-0.65, 4.73, 33.95], [1.31, 7.96, 34.05], [-0.79, 9.46, 33.83], [1.47, 3.23, 33.65], [-5.01, 7.85, 33.6], [-2.83, 10.91, 33.66], [2.57, 6.98, 32.25], [-2.52, 6.1, 33.3], [-3.98, 9.46, 31.8], [-6.18, 6.37, 31.81], [-4.04, 4.78, 31.97], [0.49, 1.65, 31.96], [-1.79, 7.96, 31.95], [2.58, 4.62, 31.92], [-2.6, 10.78, 30.07], [-0.49, 9.26, 30.32], [1.53, 7.82, 30.22]], "largest_force_eV_per_A": 0.013}, "notes_on_the_results": {"warnings": ["Spin–orbit coupling may close or invert PbSe's gap, so its edges may be out by a few tenths of an eV.", "MgSc₂S₄'s bare levels, and so the dipole, are those of its partly filled plane, and may be far from a real surface's. So may the line-up, where the crystals hardly bond.", "The joined cell has rearranged, moving an atom of Se in PbSe by 1.9 Å and an atom of Mg in MgSc₂S₄ by 1.6 Å, and another search could end elsewhere.", "The comparison with measurements had no search of the whole zone, and took every spin–orbit shift from r²SCAN, so it doesn't test how the edges of PbSe are found here."]}, "run_times": ["structure search with the learned potential PET-MAD and D3 (136 atoms): 347 s on 16 vCPUs (AMD EPYC).", "r²SCAN+rVV10 potentials and edges of a bulk crystal in our DFT code, 2 runs (2 to 14 atoms): 4 to 10 s each on 16 vCPUs (AMD EPYC).", "HSE06 band edges of a bulk crystal in our DFT code, 2 runs (2 to 14 atoms): 6 to 12 s each on 16 vCPUs (AMD EPYC).", "r²SCAN+rVV10 relaxation of a slab in our DFT code, 3 runs (66 to 136 atoms): 37 to 534 s each on 16 vCPUs (AMD EPYC, Intel Xeon).", "r²SCAN+rVV10 single point of a slab in our DFT code, 3 runs (66 to 136 atoms): 51 to 285 s each on 16 vCPUs (Intel Xeon).", "HSE06 band edges of PbSe, at listed points and over the zone, in our DFT code (2 atoms): 9 s on 16 vCPUs (Intel Xeon).", "HSE06 band edges of PbSe over the zone, without and with spin–orbit coupling, each started from r²SCAN, in our DFT code (2 atoms): 41 s on 16 vCPUs (Intel Xeon).", "HSE06 band edges of MgSc₂S₄, at listed points and over the zone, in our DFT code (14 atoms): 20 s on 16 vCPUs (Intel Xeon)."]}